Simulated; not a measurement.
{"material": "Fd-3m C(110) on Cc Cu₂GeS₃(010)", "family": "junctions of semiconductors and insulators", "design": {"substrate": "Cu2GeS3", "film": "C", "fit": 1}, "method": "One abrupt interface between two stoichiometric slabs in vacuum, at 0 K, with the film strained to the substrate. Indices are on the axes of each space group's standard setting. Each crystal was relaxed beforehand in r²SCAN+rVV10 in VASP. The learned potential PET-MAD ranked its faces and endings, and with D3 chose the arrangement, and but for magnetic metals and some other magnets set the film's thinning and inner displacements and each slab's far face, which DFT holds as they are. r²SCAN+rVV10 in our DFT code (PAW, 480 eV, dipole correction) relaxed up to 6 Å on each side of the interface, and the same atoms of each slab alone, for up to three pairs of endings. The values are those of the pair with the highest work of separation less the cost of its two cuts, which is the potential's less what the bare slabs gain in DFT. A bare slab of diamond, Si, Ge or SiC is then run again, as a single point, from alternating spins on its atoms that lack a fourth neighbour. If that lowers it by over 0.02 J/m², the joined cell is run from the same start. A cell that spin lowers by over 0.005 J/m², and leaves with a force of over 0.3 eV/Å, is relaxed again with it, and each cell's lowest state counts. That is done for the first pair of endings, and for any other that trails it by less than the first's bare slabs gain plus 0.15 J/m², and their ranking then counts each joined cell's gain too. Band edges are those of the unstrained bulk crystals in HSE06, plus any spin–orbit shift, lined up by the atoms' potentials in each slab's middle, and followed to the interface along any field there. The spin–orbit shifts of Cu₂GeS₃ are from r²SCAN in VASP.", "check_against_measurements": {"summary": "The valence offsets were compared with published measurements on 103 pairs, whatever face was measured, and the conduction offsets on 40, many of them derived from measured gaps. They were 0.91 and 0.93 eV off (root mean square). Half of the valence offsets were within 0.38 eV, but 19 missed by over 1 eV, and the worst by 3.9 eV. Sorted afterwards, those with a face that is said to be made neutral by a partly filled plane, or with a warning of a field, did no better than predicting no change, and those with a gap of over 6 eV were about 1.2 eV off. The work and the dipole are unchecked. About a fifth of the library was added after this comparison: most of its magnets, ordered alloys and semimetals, every crystal of over 24 atoms, and those with Pr, Nd or a noble gas.", "properties": {"valence offset": {"bar": "missed, with a mean error in a change of 0.92 eV, against a bar of 0.35 and 1.76 for predicting no change", "least_change_taken_as_resolved": "0.95 eV"}, "conduction offset": {"bar": "missed, with a mean error in a change of 0.70 eV, against a bar of 0.35 and 1.42 for predicting no change", "least_change_taken_as_resolved": "0.95 eV"}}}, "known_limit": "Our DFT code often warns that a k-mesh, which is shifted off Γ, lacks the crystal's symmetry. For 107 bulk crystals with that warning, the HSE06 gaps were within 0.1 eV of VASP's. Its effect on the slabs is untested.", "warnings": ["Nothing tests how far the two crystals would react in time, or whether this interface could be grown. Other faces, endings or oxygen contents can give very different values."], "caution": "Some of these results are doubtful; see the notes after them.", "substrate": {"formula": "Cu2GeS3", "space_group": "Cc", "lattice_lengths_A": [6.401, 11.17, 6.419], "face": "(010)", "cells_in_the_ending": 1, "outer_planes_before_relaxing": "CuGeS₂, Cu₂S₂ at 1.9 Å", "on_the_relaxed_bare_face": "each element's outermost atom lies at a depth of 0.0 Å for S, 0.7 Å for Ge and 0.8 Å for Cu", "hse06_gap_eV": 1.23, "r2scan_rvv10_gap_without_spin_orbit_coupling_eV": 0.46, "spin_orbit_coupling_included": true, "bare_ionisation_energy_eV": 5.76, "bare_electron_affinity_eV": 4.53}, "film": {"formula": "C", "space_group": "Fd-3m", "lattice_lengths_A": [3.559, 3.559, 3.559], "face": "(110)", "cells_in_the_ending": 1, "outer_planes_before_relaxing": "C₂, C₂ at 1.3 Å, C₂ at 2.5 Å", "note": "The lattice lengths are the unstrained crystal's, and the bare levels the strained film's.", "hse06_gap_eV": 5.3, "r2scan_rvv10_gap_without_spin_orbit_coupling_eV": 4.34, "spin_orbit_coupling_included": false, "bare_ionisation_energy_eV": 7.05, "bare_electron_affinity_eV": 1.75}, "fit": "4 cells of C(110) on 1 of Cu₂GeS₃(010), with [1-11] along [100], in 38.8 Å² and 144 atoms; the film is strained by +4.5% and +3.7% in the plane and −0.6% along its normal", "values": {"valence_offset_eV": -1.02, "conduction_offset_eV": 3.05, "work_of_separation_J_per_m2": 1.48, "shortest_distance_across_A": 1.83, "interface_dipole_eV": 0.27, "alignment": "straddling (type I), with the lower conduction edge in Cu₂GeS₃ and the higher valence edge in Cu₂GeS₃"}, "standard_errors": {}, "definitions": {"valence_offset_eV": "The film's valence edge less the substrate's.", "conduction_offset_eV": "The film's conduction edge less the substrate's.", "work_of_separation_J_per_m2": "The energy to part the interface into two relaxed slabs, with the film still strained.", "shortest_distance_across_A": "The shortest distance between an atom of the substrate and one of the film.", "interface_dipole_eV": "How far joining raises the film's levels against the substrate's, from where a common vacuum level puts them."}, "search": ["the learned potential PET-MAD, with D3's dispersion, relaxed 32 placings, and has a work of separation of 1.76 J/m² for this one", "Cu₂GeS₃ ends, before relaxing and in one cell of its face, in CuGeS₂, Cu₂S₂ at 1.9 Å", "C ends, before relaxing and in one cell of its face, in C₂, C₂ at 1.3 Å, C₂ at 2.5 Å", "the far face of C, away from the interface, is capped with hydrogen, which the count of atoms includes"], "other_endings": [], "bonding": "shortest distance across 1.83 Å (C–S, the film's atom first); contacts within 1.17 times their covalent radii and 0.7 Å of both atoms' shortest: C–S 5.2 per nm² at 1.83–1.85 Å, C–Ge 5.2 per nm² at 2.04–2.13 Å, C–Cu 5.2 per nm² at 2.12–2.18 Å", "structure": {"cell_A": [[6.401, 0.0, 0.0], [2.096, 6.067, 0.0], [0.0, 0.0, 50.4]], "symbols": "S S Cu Ge S Cu Cu S Ge Cu S S S S Cu Ge S Cu Cu S Ge Cu S S S S Cu Ge S Cu Cu S Ge Cu S S S S Cu Ge S Cu Cu S Ge Cu S S C C C C C C C C C C C C C C C C C C C C C C H H C C C C C C C C C C C C C C C C C C C C C C H H C C C C C C C C C C C C C C C C C C C C C C H H C C C C C C C C C C C C C C C C C C C C C C H H", "substrate_atoms": 48, "positions_from_the_learned_potential_A": [[4.35, 5.29, 7.37], [6.48, 2.34, 7.46], [0.43, 0.24, 8.16], [4.62, 3.26, 8.05], [3.25, 2.24, 9.42], [5.27, 6.01, 9.36], [1.08, 2.99, 9.44], [7.46, 5.29, 9.51], [2.18, 5.94, 11.29], [4.25, 3.04, 11.32], [4.3, 5.33, 11.32], [6.41, 2.22, 11.34], [7.45, 5.26, 13.19], [3.25, 2.28, 13.21], [5.3, 6.07, 13.22], [1.14, 2.92, 13.24], [6.42, 2.26, 15.03], [2.13, 6.07, 15.04], [4.28, 3.03, 15.08], [4.27, 5.3, 15.09], [5.39, 5.95, 16.88], [1.05, 3.03, 16.9], [7.5, 5.31, 16.91], [3.2, 2.22, 16.93], [4.25, 5.26, 18.77], [6.45, 2.28, 18.8], [2.1, 6.07, 18.8], [4.34, 2.92, 18.83], [3.22, 2.26, 20.61], [5.33, 6.07, 20.62], [1.08, 3.03, 20.67], [7.47, 5.3, 20.68], [2.19, 5.95, 22.46], [4.25, 3.03, 22.49], [4.3, 5.31, 22.5], [6.4, 2.22, 22.52], [7.48, 5.26, 24.37], [3.2, 2.25, 24.33], [5.35, 6.06, 24.38], [1.11, 2.92, 24.43], [6.3, 2.26, 26.16], [2.29, 6.06, 26.14], [4.16, 3.0, 26.21], [4.36, 5.28, 26.26], [5.23, 5.25, 28.28], [7.06, 2.14, 28.34], [7.38, 5.74, 27.95], [2.86, 2.78, 28.03], [5.1, 2.21, 42.1], [5.65, 3.68, 42.1], [5.1, 4.46, 40.89], [3.5, 4.46, 40.89], [5.11, 2.18, 39.64], [5.63, 3.7, 39.64], [5.1, 4.46, 38.39], [3.5, 4.46, 38.39], [5.11, 2.18, 37.14], [5.63, 3.7, 37.14], [5.1, 4.46, 35.89], [3.5, 4.46, 35.89], [5.11, 2.18, 34.64], [5.63, 3.7, 34.64], [5.1, 4.46, 33.39], [3.5, 4.46, 33.39], [5.11, 2.18, 32.14], [5.63, 3.7, 32.14], [5.09, 4.47, 30.91], [3.52, 4.43, 30.86], [5.15, 2.25, 29.63], [5.67, 3.71, 29.67], [5.43, 1.74, 43.03], [5.32, 4.15, 43.03], [2.97, 0.69, 42.1], [3.53, 2.16, 42.1], [2.97, 2.95, 40.89], [1.38, 2.94, 40.89], [2.99, 0.66, 39.64], [3.51, 2.19, 39.64], [2.97, 2.94, 38.39], [1.37, 2.94, 38.39], [2.99, 0.66, 37.14], [3.51, 2.18, 37.14], [2.97, 2.94, 35.89], [1.37, 2.94, 35.89], [2.99, 0.66, 34.64], [3.51, 2.18, 34.64], [2.97, 2.94, 33.39], [1.37, 2.94, 33.39], [2.99, 0.67, 32.15], [3.52, 2.18, 32.13], [2.98, 2.92, 30.85], [1.38, 2.92, 30.89], [2.92, 0.62, 29.67], [3.56, 2.09, 29.56], [3.31, 0.22, 43.03], [3.19, 2.63, 43.03], [2.94, 5.24, 42.1], [1.4, 0.64, 42.1], [0.85, 1.43, 40.89], [5.65, 1.42, 40.89], [2.96, 5.22, 39.64], [1.39, 0.67, 39.64], [0.85, 1.42, 38.39], [5.65, 1.43, 38.39], [2.96, 5.22, 37.14], [1.39, 0.67, 37.14], [0.85, 1.42, 35.89], [5.65, 1.43, 35.89], [2.96, 5.22, 34.64], [1.39, 0.67, 34.64], [0.85, 1.42, 33.39], [5.65, 1.43, 33.39], [2.96, 5.21, 32.14], [1.38, 0.67, 32.15], [0.83, 1.44, 30.91], [5.66, 1.44, 30.85], [2.94, 5.31, 29.75], [1.39, 0.61, 29.73], [3.28, 4.77, 43.03], [1.07, 1.11, 43.03], [7.22, 3.72, 42.1], [7.78, 5.19, 42.1], [7.22, 5.98, 40.89], [5.62, 5.97, 40.89], [7.24, 3.7, 39.64], [7.76, 5.22, 39.64], [7.22, 5.97, 38.39], [5.62, 5.98, 38.39], [7.24, 3.7, 37.14], [7.76, 5.22, 37.14], [7.22, 5.97, 35.89], [5.62, 5.98, 35.89], [7.24, 3.7, 34.64], [7.76, 5.22, 34.64], [7.22, 5.97, 33.39], [5.62, 5.98, 33.39], [7.24, 3.7, 32.15], [7.76, 5.22, 32.13], [7.21, 5.99, 30.86], [5.62, 5.96, 30.9], [7.2, 3.7, 29.73], [7.83, 5.13, 29.62], [1.16, 3.26, 43.03], [7.44, 5.66, 43.03]], "relaxed_positions_A": [[4.35, 5.29, 7.37], [6.48, 2.34, 7.46], [0.43, 0.24, 8.16], [4.62, 3.26, 8.05], [3.25, 2.24, 9.42], [5.27, 6.01, 9.36], [1.08, 2.99, 9.44], [7.46, 5.29, 9.51], [2.18, 5.94, 11.29], [4.25, 3.04, 11.32], [4.3, 5.33, 11.32], [6.41, 2.22, 11.34], [7.45, 5.26, 13.19], [3.25, 2.28, 13.21], [5.3, 6.07, 13.22], [1.14, 2.92, 13.24], [6.42, 2.26, 15.03], [2.13, 6.07, 15.04], [4.28, 3.03, 15.08], [4.27, 5.3, 15.09], [5.39, 5.95, 16.88], [1.05, 3.03, 16.9], [7.5, 5.31, 16.91], [3.2, 2.22, 16.93], [4.25, 5.26, 18.77], [6.45, 2.28, 18.8], [2.1, 6.07, 18.8], [4.34, 2.92, 18.83], [3.22, 2.26, 20.61], [5.33, 6.07, 20.62], [1.08, 3.03, 20.67], [7.47, 5.3, 20.68], [2.19, 5.95, 22.46], [4.25, 3.03, 22.49], [4.3, 5.31, 22.5], [6.4, 2.22, 22.52], [7.48, 5.25, 24.37], [3.22, 2.25, 24.34], [5.36, 6.05, 24.37], [1.13, 2.91, 24.42], [6.33, 2.25, 26.16], [2.29, 6.02, 26.14], [4.21, 3.0, 26.2], [4.37, 5.29, 26.26], [5.28, 5.3, 28.27], [7.22, 2.14, 28.28], [7.41, 5.84, 27.97], [2.94, 2.85, 28.03], [5.08, 2.25, 42.12], [5.64, 3.72, 42.12], [5.08, 4.51, 40.91], [3.49, 4.5, 40.91], [5.1, 2.23, 39.66], [5.62, 3.75, 39.66], [5.09, 4.5, 38.41], [3.48, 4.51, 38.41], [5.1, 2.23, 37.16], [5.62, 3.75, 37.16], [5.09, 4.5, 35.91], [3.48, 4.51, 35.91], [5.1, 2.23, 34.66], [5.62, 3.75, 34.66], [5.09, 4.5, 33.41], [3.48, 4.51, 33.41], [5.1, 2.22, 32.16], [5.63, 3.74, 32.16], [5.09, 4.51, 30.92], [3.5, 4.49, 30.88], [5.1, 2.31, 29.71], [5.66, 3.75, 29.68], [5.42, 1.78, 43.05], [5.3, 4.19, 43.05], [2.96, 0.74, 42.12], [3.52, 2.2, 42.12], [2.96, 2.99, 40.91], [1.36, 2.98, 40.91], [2.98, 0.71, 39.66], [3.5, 2.23, 39.66], [2.96, 2.98, 38.41], [1.36, 2.99, 38.41], [2.98, 0.71, 37.16], [3.5, 2.23, 37.16], [2.96, 2.98, 35.91], [1.36, 2.99, 35.91], [2.98, 0.71, 34.66], [3.5, 2.23, 34.66], [2.96, 2.98, 33.41], [1.36, 2.99, 33.41], [2.97, 0.71, 32.16], [3.5, 2.23, 32.15], [2.96, 2.97, 30.87], [1.37, 2.97, 30.9], [2.92, 0.67, 29.7], [3.55, 2.13, 29.6], [3.3, 0.27, 43.05], [3.18, 2.67, 43.05], [2.93, 5.29, 42.12], [1.39, 0.69, 42.12], [0.83, 1.47, 40.91], [5.64, 1.47, 40.91], [2.95, 5.26, 39.66], [1.37, 0.71, 39.66], [0.84, 1.47, 38.41], [5.64, 1.47, 38.41], [2.95, 5.26, 37.16], [1.37, 0.71, 37.16], [0.84, 1.47, 35.91], [5.64, 1.47, 35.91], [2.95, 5.26, 34.66], [1.37, 0.71, 34.66], [0.84, 1.47, 33.41], [5.64, 1.47, 33.41], [2.94, 5.26, 32.17], [1.37, 0.71, 32.17], [0.82, 1.48, 30.92], [5.65, 1.47, 30.88], [2.92, 5.36, 29.77], [1.37, 0.68, 29.72], [3.27, 4.82, 43.05], [1.05, 1.16, 43.05], [7.21, 3.77, 42.12], [7.76, 5.24, 42.12], [7.21, 6.02, 40.91], [5.61, 6.02, 40.91], [7.23, 3.74, 39.66], [7.75, 5.26, 39.66], [7.21, 6.02, 38.41], [5.61, 6.02, 38.41], [7.22, 3.74, 37.16], [7.75, 5.26, 37.16], [7.21, 6.02, 35.91], [5.61, 6.02, 35.91], [7.22, 3.74, 34.66], [7.75, 5.26, 34.66], [7.21, 6.02, 33.41], [5.61, 6.02, 33.41], [7.23, 3.74, 32.16], [7.75, 5.26, 32.15], [7.2, 6.02, 30.88], [5.6, 6.01, 30.92], [7.19, 3.76, 29.74], [7.82, 5.18, 29.65], [1.14, 3.3, 43.05], [7.43, 5.71, 43.05]], "largest_force_eV_per_A": 0.348}, "spins_of_the_dangling_bonds": ["from a start with alternating spins, and in our DFT code's spheres, the 8 atoms with dangling bonds on C's joining face keep 0.24 µB, of both signs, when it's bare, and 0.00 to 0.26 µB, of both signs, in the joined cell", "spin on the dangling bonds of its joining face lowers C's bare slab by 0.18 J/m², once it's relaxed again", "starting the dangling bonds with spin lowers the joined cell by 0.03 J/m², once it's relaxed again"], "notes_on_the_results": {"warnings": ["Alone, the slab of C has states deep in its gap, as a face that isn't fully reconstructed does. Its bare levels, the dipole and the work may therefore be far from a real surface's, and so may the line-up where the crystals hardly bond.", "Relaxation hadn't settled in the joined cell (0.35 eV/Å).", "The dangling bonds' spins were started only in the collinear ways that the method names, on structures that were found without them. r²SCAN often favours magnetism too much, and the real face may have none."]}, "run_times": ["structure search with the learned potential PET-MAD and D3 (144 atoms): 673 s on 16 vCPUs (AMD EPYC).", "r²SCAN+rVV10 potentials and edges of a bulk crystal in our DFT code, 2 runs (2 to 12 atoms): 7 to 20 s each on 16 vCPUs (AMD EPYC).", "HSE06 band edges of a bulk crystal in our DFT code, 2 runs (2 to 12 atoms): 4 to 51 s each on 16 vCPUs (AMD EPYC).", "r²SCAN+rVV10 relaxation of a slab in our DFT code, 3 runs (48 to 144 atoms): 50 to 1,130 s each on 16 vCPUs (AMD EPYC).", "r²SCAN+rVV10 single point of a slab in our DFT code, 3 runs (48 to 144 atoms): 24 to 109 s each on 16 vCPUs (AMD EPYC, Intel Xeon).", "r²SCAN+rVV10 single point of a slab, from further starts of its spins, in our DFT code, 4 runs (96 to 144 atoms): 41 to 781 s each on 16 vCPUs (AMD EPYC, Intel Xeon).", "r²SCAN+rVV10 relaxation of a slab, from further starts of its spins, in our DFT code, 4 runs (96 to 144 atoms): 706 to 4,627 s each on 16 vCPUs (AMD EPYC, Intel Xeon).", "HSE06 band edges of Cu₂GeS₃, at listed points and over the zone, in our DFT code (12 atoms): 30 s on 16 vCPUs (AMD EPYC).", "HSE06 band edges of C, at listed points and over the zone, in our DFT code (2 atoms): 6 s on 16 vCPUs (AMD EPYC)."]}